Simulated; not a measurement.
{"material": "amorphous Si₅₇Sc₂₃Al₁₁La₉ oxynitride with 31% N", "family": "silicate, aluminate and oxynitride glasses", "design": {"Al": 11, "Mg": 0, "Sr": 0, "La": 9, "Y": 0, "Sc": 23, "Ta": 0, "Ti": 0, "nitrogen": 31}, "nominal_atomic_percent": {"Si": 22.39, "Sc": 9.04, "Al": 4.32, "La": 3.54, "O": 41.89, "N": 18.82}, "method": "One small cell of this glass, which a learned potential quenched from the melt. r²SCAN in the DFT code relaxed the atoms without spin, in a cell whose volume the potential had set, and HSE06 was run on the result. A gap lies between a cell's highest filled and lowest empty levels at Γ, so tail and defect states count. The formation energy is from the elements' crystals and O₂ and N₂ molecules, with no correction. The quench is many orders of magnitude faster than any real melt's, and the glass has no hydrogen or pores, so a deposited film may be denser or lighter. This composition may crystallise, unmix or lose nitrogen when it is really melted.", "check_against_measurements": "None of these values has been checked against measurements.", "atoms_in_the_cell": {"Al": 3, "La": 3, "N": 15, "O": 33, "Sc": 7, "Si": 18}, "shows_crystalline_order": false, "formation_energy_ev_per_atom": -2.55, "r2scan_gap_ev": 3.214, "hse06_gap_ev": 4.248, "relaxation": {"converged": true, "steps": 7, "energy_change_ev": -0.137, "largest_force_left_ev_per_angstrom": 0.048}, "structure_from_the_learned_potential": {"cubic_cell_side_angstrom": 10.048, "positions_angstrom": {"Al": [[5.546, 5.995, 4.052], [1.473, 0.282, 6.201], [4.564, 8.965, 2.736]], "La": [[8.395, 8.921, 2.228], [6.331, 4.429, 0.793], [8.31, 0.591, 6.258]], "N": [[2.442, 1.925, 9.044], [7.614, 3.135, 9.318], [3.721, 5.623, 3.998], [1.027, 6.389, 1.71], [2.849, 9.739, 7.353], [1.854, 3.926, 5.672], [8.182, 2.503, 1.919], [9.893, 4.384, 3.448], [6.38, 7.852, 9.208], [0.019, 3.56, 8.025], [7.515, 0.34, 10.015], [4.705, 4.256, 6.171], [2.984, 8.05, 2.686], [0.3, 0.713, 7.681], [6.318, 6.504, 5.732]], "O": [[8.693, 8.084, 7.578], [7.452, 4.25, 6.856], [4.698, 0.08, 9.38], [6.485, 4.791, 3.167], [2.544, 0.999, 5.001], [8.18, 5.694, 8.932], [4.51, 1.808, 7.385], [4.386, 3.332, 0.053], [8.95, 6.962, 3.414], [9.906, 1.83, 0.07], [7.858, 8.689, 4.922], [5.712, 9.425, 6.033], [1.203, 6.667, 4.342], [4.333, 6.179, 0.246], [3.199, 7.851, 5.445], [1.374, 2.367, 3.376], [5.771, 9.073, 1.479], [1.312, 7.703, 7.317], [0.534, 9.225, 1.969], [1.887, 3.864, 0.791], [5.574, 5.368, 8.284], [5.608, 7.855, 3.764], [1.912, 8.036, 0.005], [9.442, 2.457, 5.126], [2.997, 1.652, 1.761], [9.952, 5.674, 6.565], [2.257, 5.002, 8.148], [6.738, 1.84, 4.899], [4.316, 0.492, 3.472], [3.933, 7.334, 7.947], [9.008, 7.929, 0.018], [0.219, 9.406, 5.414], [3.838, 2.896, 4.053]], "Sc": [[9.657, 7.505, 5.674], [2.28, 5.887, 0.11], [7.786, 3.232, 3.824], [3.919, 3.698, 8.01], [0.42, 8.806, 8.765], [4.922, 1.179, 5.4], [0.23, 3.068, 1.804]], "Si": [[2.863, 8.101, 7.019], [8.032, 7.36, 8.898], [6.102, 9.485, 9.975], [6.069, 5.134, 6.665], [2.959, 2.653, 0.504], [2.961, 1.594, 3.468], [1.017, 4.652, 7.078], [3.652, 0.77, 8.328], [1.593, 8.05, 1.652], [2.791, 7.048, 4.069], [8.401, 4.154, 8.228], [3.505, 4.239, 4.967], [8.132, 1.871, 0.295], [6.36, 8.149, 5.272], [0.641, 3.324, 4.556], [0.649, 2.032, 8.645], [5.038, 6.814, 8.974], [0.194, 6.03, 3.127]]}}, "structure_relaxed_by_dft": {"cubic_cell_side_angstrom": 10.048, "positions_angstrom": {"Al": [[5.546, 5.999, 4.057], [1.445, 0.297, 6.197], [4.557, 8.974, 2.737]], "La": [[8.44, 8.931, 2.228], [6.33, 4.434, 0.842], [8.297, 0.562, 6.292]], "N": [[2.416, 1.922, 9.062], [7.627, 3.19, 9.341], [3.726, 5.63, 4.029], [1.039, 6.394, 1.687], [2.737, 9.696, 7.418], [1.857, 3.923, 5.657], [8.157, 2.525, 1.91], [9.91, 4.379, 3.43], [6.405, 7.864, 9.213], [0.019, 3.572, 8.033], [7.461, 0.388, 10.002], [4.724, 4.216, 6.178], [2.97, 8.071, 2.714], [0.284, 0.736, 7.666], [6.265, 6.52, 5.747]], "O": [[8.72, 8.118, 7.553], [7.462, 4.281, 6.853], [4.664, 0.057, 9.362], [6.502, 4.791, 3.199], [2.54, 0.995, 5.02], [8.215, 5.744, 8.912], [4.44, 1.765, 7.375], [4.368, 3.328, 0.061], [8.957, 6.942, 3.381], [9.871, 1.838, 0.068], [7.859, 8.662, 4.923], [5.713, 9.449, 6.006], [1.201, 6.657, 4.332], [4.334, 6.212, 0.246], [3.182, 7.863, 5.46], [1.36, 2.336, 3.383], [5.743, 9.081, 1.467], [1.337, 7.577, 7.342], [0.556, 9.236, 1.945], [1.874, 3.854, 0.803], [5.586, 5.367, 8.298], [5.614, 7.855, 3.756], [1.973, 8.043, 0.015], [9.433, 2.467, 5.127], [2.993, 1.636, 1.767], [9.942, 5.637, 6.517], [2.277, 4.961, 8.134], [6.75, 1.859, 4.902], [4.321, 0.498, 3.497], [3.976, 7.346, 7.932], [9.062, 7.978, 10.034], [0.224, 9.375, 5.41], [3.848, 2.899, 4.043]], "Sc": [[9.645, 7.487, 5.662], [2.271, 5.874, 0.093], [7.794, 3.23, 3.847], [3.938, 3.657, 8.011], [0.518, 8.802, 8.716], [4.95, 1.208, 5.38], [0.224, 3.049, 1.808]], "Si": [[2.861, 8.074, 7.033], [8.074, 7.405, 8.885], [6.08, 9.501, 9.973], [6.065, 5.139, 6.679], [2.951, 2.648, 0.514], [2.956, 1.586, 3.488], [1.02, 4.643, 7.068], [3.592, 0.736, 8.337], [1.613, 8.049, 1.641], [2.787, 7.055, 4.086], [8.412, 4.193, 8.229], [3.502, 4.229, 4.98], [8.121, 1.89, 0.278], [6.349, 8.156, 5.264], [0.638, 3.317, 4.548], [0.633, 2.034, 8.653], [5.06, 6.816, 8.973], [0.213, 6.02, 3.107]]}}, "run_times": ["a learned potential's quench at 7 K/ps in LAMMPS, 4 melts to a run, 4 runs (397 to 402 atoms): 4,803 to 4,927 s each on 4 vCPUs (AMD EPYC).", "a learned potential's quench of 6 small cells in LAMMPS (79 atoms): 211 s on 4 vCPUs (AMD EPYC).", "r²SCAN relaxation, 6 runs (79 to 81 atoms): 21 to 102 s each on 16 vCPUs (Intel Xeon).", "r²SCAN single point, 6 runs (79 to 81 atoms): 6 to 10 s each on 16 vCPUs (Intel Xeon).", "HSE06 single point, 6 runs (79 to 81 atoms): 17 to 40 s each on 16 vCPUs (Intel Xeon)."]}